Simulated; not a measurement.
{"series": "Adsorption of the compounds MF3 on GaN(0001), with NH₂ on three in four of the top Ga atoms and NH₃ on the rest", "what_changes": "the central atom M", "about": "These values are gathered from the members' own records, and the series may have further members that aren't given here. A pair of members is compared in the methods that have both. The methods disagree on it if two put it in opposite orders, each by more than any stated margin, and it's otherwise too close to tell if one is within that margin. Signs are counted likewise. A percentage is null where the mean size is within the margin. Agreement between methods doesn't show that they're right.", "quantities": [{"quantity": "adsorption energy, in eV", "methods_and_checks": ["Plane-wave PAW DFT, with one adsorbate in a periodic slab's cell. A learned potential proposed the poses, r²SCAN+rVV10 relaxed the best, and the other functionals took its lowest structure, which they relaxed again on metals and left as it was elsewhere, so another form may be lower in them. Each value is for the lowest structure found in which the adsorbate stays whole, counted from the clean slab and the free adsorbate, and is negative for binding. A member that reacted in every start, or in effect in its lowest structure, is missing. Reactions weren't searched for and no barrier was calculated, so a member with no remark on a lower product may be only metastable too. Members can also differ in their cell, as each one's coverage shows, and unlike surfaces in their slab's thickness and in how fully they're ended."], "members": [{"member": "BF3", "note": "1.0 per nm²; B bonded to the surface's N at 1.60 Å, hydrogen-bonded; its class is unchecked against measurements", "r²SCAN+rVV10": -1.22, "rev-vdW-DF2": -1.01, "RPBE-D3": -0.91, "HSE06-D3": -1.15, "ωB97M-V": -1.1}, {"member": "NF3", "note": "1.0 per nm²; no bond to the surface; its class is unchecked against measurements", "r²SCAN+rVV10": -0.2, "rev-vdW-DF2": -0.14, "RPBE-D3": -0.11, "HSE06-D3": -0.12, "ωB97M-V": -0.18}, {"member": "ClF3", "note": "1.0 per nm²; Cl partly bonded to the surface's N at 2.18 Å, hydrogen-bonded; the search also met a lower product of a reaction, at -2.27 eV in r²SCAN+rVV10; its class is unchecked against measurements", "r²SCAN+rVV10": -0.99, "rev-vdW-DF2": -0.98, "RPBE-D3": -0.94, "HSE06-D3": -0.65, "ωB97M-V": -0.41}], "agreement": {"margin": 0.05, "all methods": {"on_each_member's_sign": {"agree": 3, "disagree": 0}, "on_each_pair's_order": {"agree": 2, "disagree": 0, "too_close_to_tell": 1}}, "rev-vdW-DF2 against r²SCAN+rVV10": {"on_each_member's_sign": {"agree": 3, "disagree": 0}, "on_each_pair's_order": {"agree": 2, "disagree": 0, "too_close_to_tell": 1}, "mean_difference": 0.0933, "mean_absolute_difference_as_percent_of_the_mean_size": 11.6, "mean_absolute_difference_in_changes_between_members_as_percent_of_their_mean_size": 19.6}, "RPBE-D3 against r²SCAN+rVV10": {"on_each_member's_sign": {"agree": 3, "disagree": 0}, "on_each_pair's_order": {"agree": 2, "disagree": 0, "too_close_to_tell": 1}, "mean_difference": 0.15, "mean_absolute_difference_as_percent_of_the_mean_size": 18.7, "mean_absolute_difference_in_changes_between_members_as_percent_of_their_mean_size": 25.5}, "HSE06-D3 against r²SCAN+rVV10": {"on_each_member's_sign": {"agree": 3, "disagree": 0}, "on_each_pair's_order": {"agree": 3, "disagree": 0}, "mean_difference": 0.163, "mean_absolute_difference_as_percent_of_the_mean_size": 20.3, "mean_absolute_difference_in_changes_between_members_as_percent_of_their_mean_size": 26.5}, "ωB97M-V against r²SCAN+rVV10": {"on_each_member's_sign": {"agree": 3, "disagree": 0}, "on_each_pair's_order": {"agree": 3, "disagree": 0}, "mean_difference": 0.24, "mean_absolute_difference_as_percent_of_the_mean_size": 29.9, "mean_absolute_difference_in_changes_between_members_as_percent_of_their_mean_size": 54.9}}}]}